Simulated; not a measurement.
{"formula": "Fr2AuBr7", "space_group": "I4/mmm", "property": "orbital make-up of the electronic states", "method": {"name": "r²SCAN+rVV10, with Löwdin's projections of the states", "program": "our DFT code", "known_error": "In our tests on 61 crystals, our DFT code and VASP agreed within 0.05 eV on a centre and 1 point on a share nine times in ten, but another choice of orbitals often changes a share by 10 to 60% of itself, and typically moves a centre by 0.1 eV, or by 0.3 for an early metal's d and 0.7 for a metal's p."}, "notes": ["Our DFT code projects the states on free atoms' orbitals, made orthogonal by Löwdin's method, and our own script averages over energy, so counts and shares are approximate.", "A shell's centre is the mean energy of the middle 80% of its filled states, over all its element's atoms, and its marks are the means around their 10% and 90% points. Its count includes its share of the bonds, so a formally empty shell has one too.", "Energies are from the valence-band top, and states are counted down to −12 eV, or −17 for Br 4p. A shell may have gaps between its marks, so its centre is a mean and needn't be a level. Weight in a distant band can pull a mark far out, and the centre too.", "The shares of the highest filled and the lowest empty state are means over any states that are degenerate with them. Those within 0.3 eV can differ, since a flatter band nearby can outweigh that state.", "The rest of the states lies in shells that aren't named, such as most elements' outer s, or in no orbital, as between the atoms. Most metals' empty p shells aren't projected on, so their neighbours' counts and shares take in part of that weight.", "These states are calculated without spin–orbit coupling, which would split Au 5d and Br 4p.", "The remaining notes are on the crystal's structure and ground state.", "Nearly all the compounds of Fr from which the hull is built are copies of like elements' compounds, so a missing competing phase is likelier than usual.", "In our tests on compounds of Rh, Ir, Pd, Pt or Au with oxygen or a halogen, the gap in r²SCAN+rVV10 was typically 30 to 50% narrower than HSE06's, which may itself be too wide.", "With spin–orbit coupling a gap in r²SCAN+rVV10 is usually too narrow, so it needn't be nearer the real one than the gap without."], "values": {"filled_shells": {"Au 5d": {"electrons_per_atom": 9.2, "centre_eV": -3.78, "lower_mark_eV": -5.2, "upper_mark_eV": -1.2}, "Br 4p": {"electrons_per_atom": 5.3, "centre_eV": -1.63, "lower_mark_eV": -4.4, "upper_mark_eV": -0.4}}, "shares_within_0.3_eV_of_the_valence_band_top_percent": {"Br 4p": 93, "Au 5d": 4, "the rest": 3}, "shares_within_0.3_eV_of_the_conduction_band_bottom_percent": {"Br 4p": 70, "Au 5d": 27, "the rest": 4}, "shares_of_the_highest_filled_state_percent": {"Br 4p": 97, "the rest": 2}, "shares_of_the_lowest_empty_state_percent": {"Br 4p": 67, "Au 5d": 29, "the rest": 4}}, "structure": {"cell": {"a": 8.018, "c": 11.298}, "sites": [["Fr", "4d", 0, 0.5, 0.25], ["Au", "2a", 0, 0, 0], ["Br", "2b", 0, 0, 0.5], ["Br", "4e", 0, 0, 0.2738], ["Br", "8h", 0.2172, 0.2172, 0]], "relaxed_in": "r²SCAN+rVV10", "starting_structure": "a guess, made by putting other elements into another crystal's structure, with its cell estimated from like compounds, by learned potentials and a fit to DFT's volumes"}, "ground_state": {"method": "r²SCAN+rVV10", "program": "our DFT code", "energy_above_hull_meV_per_atom": 0, "magnetic_order": "none"}, "run_times": {"this_property": ["Our DFT code, r²SCAN+rVV10 single point with density of states (10 atoms, 5×5×5 k-mesh, 10×10×10 k-mesh for the density of states): 23 s on 16 vCPUs (Intel Xeon)."]}}